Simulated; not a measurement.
{"formula": "SrSbO3", "space_group": "P2_1/c", "property": "elastic stiffness", "method": {"name": "r²SCAN, from the stresses under strains of about 1% with the atoms relaxed, at 0 K", "program": "dft", "known_error": "In our tests of r²SCAN on semiconductors and insulators without moments, the bulk modulus was typically 6% from the measured one (167 crystals), and the shear modulus 4%, mostly too high (57)."}, "notes": ["The constants are the independent ones, in Voigt's notation, with x along a and y in the plane of a and b.", "The first three moduli are a polycrystal's, as Hill's means of Reuss's and Voigt's bounds, and they give the sound speeds and the Debye temperature. The hydrostatic bulk modulus is a single crystal's, in the limit of zero pressure. The minimum conductivity is Cahill's estimate of what vibrations alone would carry in the same solid fully disordered, at high temperature, and isn't the crystal's.", "An elastically stable crystal can still have unstable vibrations.", "The values leave out spin–orbit coupling.", "The remaining notes are on the crystal's structure and ground state.", "The gap in r²SCAN is typically 20 to 30% too narrow, by our tests."], "values": {"bulk_modulus_GPa": 139, "shear_modulus_GPa": 59.2, "young_modulus_GPa": 155, "poisson_ratio": 0.31, "elastically_stable": true, "elastic_constants_GPa": {"C11": 209, "C12": 116, "C13": 95.6, "C22": 208, "C23": 89.9, "C33": 228, "C44": 64.5, "C55": 55.5, "C66": 65.8, "C15": -0.7, "C25": 7.3, "C35": -9.0, "C46": 5.0}, "density_g_per_cm3": 5.97, "hydrostatic_bulk_modulus_GPa": 139, "bulk_modulus_bounds_GPa": [139, 139], "shear_modulus_bounds_GPa": [58.3, 60.1], "universal_anisotropy_index": 0.16, "bulk_over_shear_modulus": 2.34, "young_moduli_along_x_y_z_GPa": [134, 135, 173], "linear_compressibilities_along_x_y_z_per_TPa": [2.31, 2.46, 2.45], "longitudinal_sound_speed_km_per_s": 6.03, "transverse_sound_speed_km_per_s": 3.15, "mean_sound_speed_km_per_s": 3.52, "debye_temperature_K": 432, "minimum_lattice_thermal_conductivity_W_per_m_K": 1.2}, "structure": {"cell": {"a": 5.834, "b": 5.922, "c": 10.116, "beta": 125.02}, "sites": [["Sr", "4e", 0.2402, 0.0406, 0.7499], ["Sb", "2a", 0, 0, 0], ["Sb", "2d", 0.5, 0, 0.5], ["O", "4e", 0.1436, 0.2249, 0.4526], ["O", "4e", 0.2321, 0.6957, 0.4571], ["O", "4e", 0.3188, 0.0269, 0.2338]], "relaxed_in": "r²SCAN", "starting_structure": "a guess, made by putting other elements into another crystal's structure, and relaxing or resizing it with learned potentials"}, "ground_state": {"method": "r²SCAN", "program": "dft", "energy_above_hull_meV_per_atom": 128, "magnetic_order": "none"}, "run_times": {"this_property": ["r²SCAN relaxation in a fixed cell for the elastic constants, 9 runs (20 atoms, 72 k-points): from 11 s to 44 s (both of those: 5 steps) on 16 vCPUs, summing to 3.9 min."]}}